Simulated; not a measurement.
{"formula": "Ho2(CO3)3", "space_group": "I2_13", "property": "orbital make-up of the electronic states", "method": {"name": "r²SCAN, with Löwdin's projections of the states", "program": "our DFT code", "known_error": "In our tests on 61 crystals, our DFT code and VASP agreed within 0.05 eV on a centre and 1 point on a share nine times in ten, but another choice of orbitals often changes a share by 10 to 60% of itself, and typically moves a centre by 0.1 eV, or by 0.3 for an early metal's d and 0.7 for a metal's p."}, "notes": ["Our DFT code projects the states on free atoms' orbitals, made orthogonal by Löwdin's method, and our own script averages over energy, so counts and shares are approximate.", "A shell's centre is the mean energy of the middle 80% of its filled states, over all its element's atoms, and its marks are the means around their 10% and 90% points. Its count includes its share of the bonds, so a formally empty shell has one too.", "What a shell has below the lowest energy that is counted, as in the 2s bands of N, O and F, is left out, so its count can be short.", "Energies are from the valence-band top, and states are counted down to −12 eV. A shell may have gaps between its marks, so its centre is a mean and needn't be a level. Weight in a distant band can pull a mark far out, and the centre too.", "The shares of the highest filled and the lowest empty state are means over any states that are degenerate with them. Those within 0.3 eV can differ, since a flatter band nearby can outweigh that state.", "The rest of the states lies in shells that aren't named, such as most elements' outer s, or in no orbital, as between the atoms. Most metals' empty p shells aren't projected on, so their neighbours' counts and shares take in part of that weight.", "The d shell of Ho is wide enough to take in part of the neighbours' states, so its weight in the filled states can be too high.", "The remaining notes are on the crystal's structure and ground state.", "Ho is calculated as trivalent, with its 4f electrons held in the core, so their moment and levels are left out. Its PAW file is pslibrary's, regenerated with an added f projector that was set by agreement with VASP.", "The gap in r²SCAN is usually too narrow, but the 4f levels that are left out, above all Pr's and Tb's, can really lie inside a wide gap, and make the real one narrower still."], "structure": {"cell": {"a": 9.062}, "sites": [["Ho", "8a", 0.0286, 0.0286, 0.0286], ["C", "12b", 0.3381, 0, 0.25], ["O", "12b", 0.4796, 0, 0.25], ["O", "24c", -0.002, 0.1271, 0.2698]], "relaxed_in": "r²SCAN", "starting_structure": "a guess, made by putting other elements into another crystal's structure, and relaxing or resizing it with learned potentials"}, "values": {"filled_shells": {"Ho 5d": {"electrons_per_atom": 1.1, "centre_eV": -3.03, "lower_mark_eV": -7.0, "upper_mark_eV": -0.4}, "C 2p": {"electrons_per_atom": 1.4, "centre_eV": -5.24, "lower_mark_eV": -6.2, "upper_mark_eV": -4.7}, "O 2p": {"electrons_per_atom": 4.7, "centre_eV": -2.52, "lower_mark_eV": -6.5, "upper_mark_eV": -0.4}}, "shares_within_0.3_eV_of_the_valence_band_top_percent": {"O 2p": 94, "Ho 5d": 4, "the rest": 1}, "shares_within_0.3_eV_of_the_conduction_band_bottom_percent": {"C 2p": 39, "Ho 5d": 31, "O 2p": 21, "the rest": 9}, "shares_of_the_highest_filled_state_percent": {"O 2p": 95, "Ho 5d": 3, "the rest": 2}, "shares_of_the_lowest_empty_state_percent": {"C 2p": 38, "Ho 5d": 28, "O 2p": 19, "the rest": 15}}, "ground_state": {"method": "r²SCAN", "program": "our DFT code", "energy_above_hull_meV_per_atom": 0, "magnetic_order_without_4f_moments": "none"}, "run_times": {"this_property": ["Our DFT code, r²SCAN single point with density of states (28 atoms, 4×4×4 k-mesh, 9×9×9 k-mesh for the density of states): 64 s on 16 vCPUs (Intel Xeon)."]}}